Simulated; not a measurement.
{"series": "Interstitials diffusing along the coincidence interface of Al3Sc(111) with Ru(0001)", "what_changes": "the moving element", "about": "These values are gathered from the members' own records, and the series may have further members that aren't given here. A pair of members is compared in the methods that have both. The methods disagree on it if two put it in opposite orders, each by more than any stated margin, and it's otherwise too close to tell if one is within that margin. Signs are counted likewise. A percentage is null where the mean size is within the margin. Agreement between methods doesn't show that they're right.", "quantities": [{"quantity": "migration barrier in the easiest direction, in eV", "methods_and_checks": ["r²SCAN forms and saddles in the DFT code, from a learned potential's search, with the other methods as single points on those structures, scaled to their own lattices. They're at 0 K, with one defect in a small periodic cell. Each migration barrier counts from the lowest state in its own cell, so an interface that binds the mover can have a higher one than the crystal and still carry more. A migration barrier leaves out the cost of forming the defect. Antisites weren't sought beside a guest, while one of the host's own defects stands for any small group that was found with that atom less or more. Guests weren't tried inside the liner or cap. This sort missed its lab check, of activation energies along wires' interfaces. Differences between liners or caps were off by 0.39 eV, or 128% of their measured size. Real liners and caps are often amorphous, and ours are crystals."], "members": [{"member": "H as an interstitial", "r²SCAN": 0.39, "PBEsol": 0.43, "RPBE": 0.36}, {"member": "C as an interstitial", "r²SCAN": 1.55, "PBEsol": 1.63, "RPBE": 1.41}, {"member": "N as an interstitial", "r²SCAN": 1.05, "PBEsol": 1.09, "RPBE": 0.9}, {"member": "O as an interstitial", "r²SCAN": 0.57, "PBEsol": 0.55, "RPBE": 0.5}, {"member": "the Al interstitial", "note": "For the Al interstitial, at the interface: in this narrow cell its displaced atoms can form a row that closes on its own image, which is no lone defect. Such forms were set aside, with the hops whose proposed paths pass them, though one such form lies 1.07 eV lower in r²SCAN, at the relaxations' settings. For the Al interstitial, at the interface: in its lowest form the two sides have sheared by 0.4 Å, which one defect couldn't do to a wide interface, so its energy depends on the cell's coverage. For the Al interstitial, at the interface: the host can rebuild around it into a structure that is 2.64 eV lower in r²SCAN, at the relaxations' settings. That was set aside, so its forms here are only metastable, and a route through rebuilt ones might have a lower top.", "r²SCAN": 1.04, "PBEsol": 1.07, "RPBE": 0.9}], "agreement": {"margin": 0.05, "all methods": {"on_each_member's_sign": {"agree": 5, "disagree": 0}, "on_each_pair's_order": {"agree": 9, "disagree": 0, "too_close_to_tell": 1}}, "PBEsol against r²SCAN": {"on_each_member's_sign": {"agree": 5, "disagree": 0}, "on_each_pair's_order": {"agree": 9, "disagree": 0, "too_close_to_tell": 1}, "mean_difference": 0.034, "mean_absolute_difference_as_percent_of_the_mean_size": 4.6, "mean_absolute_difference_in_changes_between_members_as_percent_of_their_mean_size": 7.5}, "RPBE against r²SCAN": {"on_each_member's_sign": {"agree": 5, "disagree": 0}, "on_each_pair's_order": {"agree": 9, "disagree": 0, "too_close_to_tell": 1}, "mean_difference": -0.106, "mean_absolute_difference_as_percent_of_the_mean_size": 11.5, "mean_absolute_difference_in_changes_between_members_as_percent_of_their_mean_size": 11.1}}}, {"quantity": "segregation energy of the lowest state, in eV (negative where it's bound)", "methods_and_checks": ["r²SCAN forms and saddles in the DFT code, from a learned potential's search, with the other methods as single points on those structures, scaled to their own lattices. They're at 0 K, with one defect in a small periodic cell. Each migration barrier counts from the lowest state in its own cell, so an interface that binds the mover can have a higher one than the crystal and still carry more. A migration barrier leaves out the cost of forming the defect. Antisites weren't sought beside a guest, while one of the host's own defects stands for any small group that was found with that atom less or more. Guests weren't tried inside the liner or cap. This sort missed its lab check, of activation energies along wires' interfaces. Differences between liners or caps were off by 0.39 eV, or 128% of their measured size. Real liners and caps are often amorphous, and ours are crystals."], "members": [{"member": "H as an interstitial", "r²SCAN": -0.64, "PBEsol": -0.65, "RPBE": -0.61}, {"member": "C as an interstitial", "r²SCAN": -0.53, "PBEsol": -0.65, "RPBE": -0.54}, {"member": "N as an interstitial", "r²SCAN": -0.69, "PBEsol": -0.62, "RPBE": -0.59}, {"member": "O as an interstitial", "r²SCAN": -0.57, "PBEsol": -0.54, "RPBE": -0.47}, {"member": "the Al interstitial", "note": "For the Al interstitial, at the interface: in this narrow cell its displaced atoms can form a row that closes on its own image, which is no lone defect. Such forms were set aside, with the hops whose proposed paths pass them, though one such form lies 1.07 eV lower in r²SCAN, at the relaxations' settings. For the Al interstitial, at the interface: in its lowest form the two sides have sheared by 0.4 Å, which one defect couldn't do to a wide interface, so its energy depends on the cell's coverage. For the Al interstitial, at the interface: the host can rebuild around it into a structure that is 2.64 eV lower in r²SCAN, at the relaxations' settings. That was set aside, so its forms here are only metastable, and a route through rebuilt ones might have a lower top.", "r²SCAN": -1.65, "PBEsol": -1.65, "RPBE": -1.48}], "agreement": {"margin": 0.05, "all methods": {"on_each_member's_sign": {"agree": 5, "disagree": 0}, "on_each_pair's_order": {"agree": 6, "disagree": 0, "too_close_to_tell": 4}}, "PBEsol against r²SCAN": {"on_each_member's_sign": {"agree": 5, "disagree": 0}, "on_each_pair's_order": {"agree": 6, "disagree": 0, "too_close_to_tell": 4}, "mean_difference": -0.006, "mean_absolute_difference_as_percent_of_the_mean_size": 5.6, "mean_absolute_difference_in_changes_between_members_as_percent_of_their_mean_size": 17.8}, "RPBE against r²SCAN": {"on_each_member's_sign": {"agree": 5, "disagree": 0}, "on_each_pair's_order": {"agree": 7, "disagree": 0, "too_close_to_tell": 3}, "mean_difference": 0.078, "mean_absolute_difference_as_percent_of_the_mean_size": 10.0, "mean_absolute_difference_in_changes_between_members_as_percent_of_their_mean_size": 18.2}}}, {"quantity": "migration barrier in the easiest direction less the perfect crystal's, in eV", "methods_and_checks": ["r²SCAN forms and saddles in the DFT code, from a learned potential's search, with the other methods as single points on those structures, scaled to their own lattices. They're at 0 K, with one defect in a small periodic cell. Each migration barrier counts from the lowest state in its own cell, so an interface that binds the mover can have a higher one than the crystal and still carry more. A migration barrier leaves out the cost of forming the defect. Antisites weren't sought beside a guest, while one of the host's own defects stands for any small group that was found with that atom less or more. Guests weren't tried inside the liner or cap. This sort missed its lab check, of activation energies along wires' interfaces. Differences between liners or caps were off by 0.39 eV, or 128% of their measured size. Real liners and caps are often amorphous, and ours are crystals."], "members": [{"member": "H as an interstitial", "r²SCAN": 0.24, "PBEsol": 0.23, "RPBE": 0.21}, {"member": "C as an interstitial", "r²SCAN": -0.42, "PBEsol": -0.28, "RPBE": -0.34}, {"member": "N as an interstitial", "r²SCAN": -0.01, "PBEsol": -0.01, "RPBE": 0.0}, {"member": "O as an interstitial", "r²SCAN": -0.02, "PBEsol": 0.12, "RPBE": -0.02}, {"member": "the Al interstitial", "note": "For the Al interstitial, at the interface: in this narrow cell its displaced atoms can form a row that closes on its own image, which is no lone defect. Such forms were set aside, with the hops whose proposed paths pass them, though one such form lies 1.07 eV lower in r²SCAN, at the relaxations' settings. For the Al interstitial, at the interface: in its lowest form the two sides have sheared by 0.4 Å, which one defect couldn't do to a wide interface, so its energy depends on the cell's coverage. For the Al interstitial, at the interface: the host can rebuild around it into a structure that is 2.64 eV lower in r²SCAN, at the relaxations' settings. That was set aside, so its forms here are only metastable, and a route through rebuilt ones might have a lower top.", "r²SCAN": 0.96, "PBEsol": 1.04, "RPBE": 0.85}], "agreement": {"margin": 0.05, "all methods": {"on_each_member's_sign": {"agree": 3, "disagree": 0, "too_close_to_tell": 2}, "on_each_pair's_order": {"agree": 9, "disagree": 0, "too_close_to_tell": 1}}, "PBEsol against r²SCAN": {"on_each_member's_sign": {"agree": 3, "disagree": 0, "too_close_to_tell": 2}, "on_each_pair's_order": {"agree": 9, "disagree": 0, "too_close_to_tell": 1}, "mean_difference": 0.07, "mean_absolute_difference_as_percent_of_the_mean_size": 22.4, "mean_absolute_difference_in_changes_between_members_as_percent_of_their_mean_size": 14.6}, "RPBE against r²SCAN": {"on_each_member's_sign": {"agree": 3, "disagree": 0, "too_close_to_tell": 2}, "on_each_pair's_order": {"agree": 9, "disagree": 0, "too_close_to_tell": 1}, "mean_difference": -0.01, "mean_absolute_difference_as_percent_of_the_mean_size": 13.9, "mean_absolute_difference_in_changes_between_members_as_percent_of_their_mean_size": 13.9}}}, {"quantity": "activation energy of that mover's dilute flux in the easiest direction less the perfect crystal's, in eV (with the segregation energy counted)", "methods_and_checks": ["r²SCAN forms and saddles in the DFT code, from a learned potential's search, with the other methods as single points on those structures, scaled to their own lattices. They're at 0 K, with one defect in a small periodic cell. Each migration barrier counts from the lowest state in its own cell, so an interface that binds the mover can have a higher one than the crystal and still carry more. A migration barrier leaves out the cost of forming the defect. Antisites weren't sought beside a guest, while one of the host's own defects stands for any small group that was found with that atom less or more. Guests weren't tried inside the liner or cap. This sort missed its lab check, of activation energies along wires' interfaces. Differences between liners or caps were off by 0.39 eV, or 128% of their measured size. Real liners and caps are often amorphous, and ours are crystals."], "members": [{"member": "H as an interstitial", "r²SCAN": -0.41, "PBEsol": -0.42, "RPBE": -0.4}, {"member": "C as an interstitial", "r²SCAN": -0.95, "PBEsol": -0.93, "RPBE": -0.89}, {"member": "N as an interstitial", "r²SCAN": -0.7, "PBEsol": -0.62, "RPBE": -0.59}, {"member": "O as an interstitial", "r²SCAN": -0.59, "PBEsol": -0.42, "RPBE": -0.49}, {"member": "the Al interstitial", "note": "For the Al interstitial, at the interface: in this narrow cell its displaced atoms can form a row that closes on its own image, which is no lone defect. Such forms were set aside, with the hops whose proposed paths pass them, though one such form lies 1.07 eV lower in r²SCAN, at the relaxations' settings. For the Al interstitial, at the interface: in its lowest form the two sides have sheared by 0.4 Å, which one defect couldn't do to a wide interface, so its energy depends on the cell's coverage. For the Al interstitial, at the interface: the host can rebuild around it into a structure that is 2.64 eV lower in r²SCAN, at the relaxations' settings. That was set aside, so its forms here are only metastable, and a route through rebuilt ones might have a lower top.", "r²SCAN": -0.69, "PBEsol": -0.61, "RPBE": -0.64}], "agreement": {"margin": 0.05, "all methods": {"on_each_member's_sign": {"agree": 5, "disagree": 0}, "on_each_pair's_order": {"agree": 8, "disagree": 0, "too_close_to_tell": 2}}, "PBEsol against r²SCAN": {"on_each_member's_sign": {"agree": 5, "disagree": 0}, "on_each_pair's_order": {"agree": 8, "disagree": 0, "too_close_to_tell": 2}, "mean_difference": 0.068, "mean_absolute_difference_as_percent_of_the_mean_size": 10.8, "mean_absolute_difference_in_changes_between_members_as_percent_of_their_mean_size": 35.3}, "RPBE against r²SCAN": {"on_each_member's_sign": {"agree": 5, "disagree": 0}, "on_each_pair's_order": {"agree": 9, "disagree": 0, "too_close_to_tell": 1}, "mean_difference": 0.066, "mean_absolute_difference_as_percent_of_the_mean_size": 9.9, "mean_absolute_difference_in_changes_between_members_as_percent_of_their_mean_size": 21.0}}}]}